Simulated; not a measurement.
{"property": "nucleation of a metal on a surface: a small cluster, flat against heaped", "metal": "Mo", "atoms": 2, "substrate": "bare α-Al₂O₃(0001)", "series": ["Mo clusters on bare α-Al₂O₃(0001), by the number of atoms", "Clusters of 2 atoms on bare α-Al₂O₃(0001), by the metal", "Clusters of 2 Mo atoms, by the substrate"], "slab": "The slab was cut from the bulk crystal, with 4 Al–O₃–Al layers, of which the lowest is held. Its back is bare and relaxed. Its cell has 140 atoms.", "method": "Plane-wave PAW DFT, with a dipole correction, a 2×2 k-mesh and 0.03 eV of Gaussian smearing, from which the energies are extrapolated to none. r²SCAN+rVV10 (cutoff 570 eV) chose the structures. PBEsol (510 eV) and rev-vdW-DF2 (510 eV) relaxed those again wherever they give a value, with no wider search. All are on r²SCAN+rVV10's lattice. HSE06+D3(BJ) (510 eV) gives single points on r²SCAN+rVV10's structures. In the DFT code each final energy had a search for lower electronic states with collinear spins, which doesn't try every magnetic order. There is no spin–orbit, zero-point or thermal term, and no vibrations were calculated. The free atom is in each method's lowest state, which needn't be the real atom's.", "search": "The learned potentials PET-MAD-S v1.6.0 and PET-OMat-S v1.0.0 (with D3) and a third one relaxed 350 random, grown and altered starts, and any that split or came within 4.3 Å of its periodic image was dropped. r²SCAN+rVV10 at 450 eV on a 1×1 k-mesh shifted off Γ began to relax 8 of their low structures, and went on with 3, of which 1 had the full settings. A potential also chose some of the relaxations' steps, but every structure here ends on DFT's own forces (at most 0.06 eV/Å, or 0.08 in the other relaxed methods).", "definitions": "A cluster is heaped if an atom sits on top of others, or stands over 1.2 Å above one and clearly further from the slab, so an upright one counts. Any other is called flat, and can be tilted, puckered or even three-dimensional. Either may be a saddle. One under which a bond of the slab has parted counts apart, as reacted. Reactions, alloying and defects weren't searched for. But for their difference, the energies are of the lower of flat and heaped, and a positive binding is a gain.", "known_errors": "This method missed our own marks against measurements. In r²SCAN+rVV10, dimers' binding on metals had a median error of 47% (0.09 eV; always guessing the measured median gives 34%), too strong in 6 of 14, with the right sign in 10 of 11 changes over 0.1 eV. Lone atoms' binding, nearly all on metals, had a median error of 26% (0.53 eV; always guessing the measured median gives 15%), too strong in 21 of 26, with the right sign in 48 of 62 changes over 0.1 eV. Whether the flat cluster of six is the lower gave the observed wetting in 50 of 59 pairs, and wrongly said 'wets' in 9 and 'does not wet' in 0, while guessing that metals alone are wetted gets 50. No nitride, silica or passivated face was among these. A search of twice the effort from another seed, on 25 random pairs of this sort, ended over 0.1 eV lower for 8 of 129 structures and as much higher for 1 (by at most 1.2 eV, or 11% of that one's binding against free atoms). It found 6 forms that the first hadn't, and missed 3. With a denser mesh (and a metal one layer thicker) or a wider sheet, the binding per atom of 12 clusters of four against free atoms moved by at most 0.09 eV (2%). Heaped less flat moved by at most 0.11 eV (10% of its mean size), but for one case whose new search missed the lowest heap, by 2.0 eV.", "note": "Its flat form's atoms differ in height by 1.4 Å, so that form isn't a level layer.", "energies_eV": {"binding per atom, against lone adatoms": {"r²SCAN+rVV10": 1.31, "PBEsol": 1.94, "rev-vdW-DF2": 1.84, "HSE06+D3(BJ)": 1.26}, "binding of the last atom, against a lone adatom": {"r²SCAN+rVV10": 2.62, "PBEsol": 3.87, "rev-vdW-DF2": 3.68, "HSE06+D3(BJ)": 2.53}, "energy per atom over the bulk metal": {"r²SCAN+rVV10": 3.4, "PBEsol": 3.59, "rev-vdW-DF2": 3.34}, "binding per atom, against free atoms": {"r²SCAN+rVV10": 2.59, "PBEsol": 3.53, "rev-vdW-DF2": 3.42, "HSE06+D3(BJ)": 2.6}}, "agreement_on_the_sign": {"binding per atom, against lone adatoms": "all 4 methods agree"}, "forms_not_found": {"heaped": "The potentials' search gave no heaped structure, so DFT tried none."}, "structures_in_r²SCAN+rVV10": {"surface_cell_ang": [[12.58, 0.0], [-6.29, 10.89]], "flat": {"shape": "a line", "raised_atoms": 0, "distances_between_neighbours_ang": [2.06], "each_atom's_nearest_in_the_slab_ang": ["O 2.18, O 2.24, O 2.40", "Al 2.73"], "heights_over_the_clean_slab's_highest_atom_but_H_ang": [1.55, 3.0], "largest_move_of_a_slab_atom_but_H_ang": 0.6, "bader_charge_e": 0.25, "atoms'_Hirshfeld_moments_muB": [-1.5, 1.9], "moment_of_the_cell_muB": 0.0, "highest_filled_and_lowest_empty_level_on_the_mesh_from_the_vacuum_eV": [-4.34, -3.02], "binding_within_the_cluster_lifted_off_and_frozen_eV": 2.56, "binding_of_that_frozen_cluster_to_the_slab_eV": 2.62, "distance_to_its_periodic_image_ang": 11.3, "atoms_from_its_middle_ang": ["Mo -0.70 -0.24 -0.72", "Mo 0.70 0.24 0.72"], "nearest_slab_atoms_ang": ["O 0.52 -0.75 -2.47", "O -1.12 1.18 -2.41", "O -2.03 -1.23 -2.46", "Al 1.86 0.27 -1.75", "Al -0.84 -0.28 -3.72", "Al -1.75 -2.87 -2.00"]}}, "states_in_HSE06+D3(BJ)": {"flat": {"moment_of_the_cell_muB": 0.0, "highest_filled_and_lowest_empty_level_on_the_mesh_from_the_vacuum_eV": [-4.54, -2.68]}, "clean slab": {"band_edges_from_the_vacuum_on_a_3x3_mesh_through_Gamma_eV": [-7.36, -1.19]}}, "lone_adatom": {"binding_against_the_free_atom_eV": {"r²SCAN+rVV10": 1.28, "PBEsol": 1.59, "rev-vdW-DF2": 1.58, "HSE06+D3(BJ)": 1.34}, "in_r²SCAN+rVV10": {"each_atom's_nearest_in_the_slab_ang": ["O 2.04, O 2.19"], "heights_over_the_clean_slab's_highest_atom_but_H_ang": [1.47], "largest_move_of_a_slab_atom_but_H_ang": 0.53, "bader_charge_e": 0.5, "atoms'_Hirshfeld_moments_muB": [3.5], "moment_of_the_cell_muB": 4.0, "highest_filled_and_lowest_empty_level_on_the_mesh_from_the_vacuum_eV": [-4.43, -2.96]}}, "free_atom's_unpaired_electrons": {"r²SCAN+rVV10": 6.0, "PBEsol": 6.0, "rev-vdW-DF2": 6.0, "HSE06+D3(BJ)": 6.0}, "bulk_metal_cohesive_energy_eV": {"r²SCAN+rVV10": 5.99, "PBEsol": 7.12, "rev-vdW-DF2": 6.76}, "clean_slab_in_r²SCAN+rVV10": {"band_edges_from_the_vacuum_on_a_3x3_mesh_through_Gamma_eV": [-6.64, -1.28]}, "run_times": ["relaxations with a learned potential, and not DFT, 5 runs (141 to 142 atoms): 1 to 18 s each on one shared H100.", "search for a cluster's structures on the learned potential PET-MAD-S v1.6.0, 2 runs (141 to 142 atoms): 278 to 1,213 s each on 8 vCPUs (AMD EPYC, Intel Xeon).", "search for a cluster's structures on the learned potential PET-OMat-S v1.0.0, 2 runs (141 to 142 atoms): 307 to 1,063 s each on 8 vCPUs (AMD EPYC).", "r²SCAN+rVV10 points of a first look at a cluster, in the DFT code, 7 runs (141 to 142 atoms): 106 to 261 s each on 8 vCPUs (AMD EPYC).", "r²SCAN+rVV10 points of a first look at a cluster (first steps chosen on PET-MAD-S v1.6.0, corrected to them), in the DFT code, 2 runs (141 to 142 atoms): 177 to 338 s each on 8 vCPUs (AMD EPYC).", "r²SCAN+rVV10 points of a first look at a cluster (first steps chosen on PET-OMat-S v1.0.0, corrected to them), in the DFT code, 7 runs (141 to 142 atoms): 108 to 234 s each on 8 vCPUs (AMD EPYC).", "r²SCAN+rVV10 points that relax a cluster, in the DFT code, 6 runs (141 to 142 atoms): 78 to 402 s each on 8 vCPUs (AMD EPYC).", "r²SCAN+rVV10 points that relax a cluster (first steps chosen on PET-MAD-S v1.6.0, corrected to them), in the DFT code (142 atoms): 430 s on 8 vCPUs (AMD EPYC).", "r²SCAN+rVV10 points that relax a cluster, with the search for lower states, in the DFT code, 3 runs (141 to 142 atoms): 352 to 402 s each on 16 vCPUs (AMD EPYC).", "PBEsol points that relax a cluster, with the search for lower states, in the DFT code, 2 runs (141 to 142 atoms): 228 to 461 s each on 16 vCPUs (AMD EPYC).", "rev-vdW-DF2 points that relax a cluster, with the search for lower states, in the DFT code, 2 runs (141 to 142 atoms): 229 to 476 s each on 16 vCPUs (AMD EPYC).", "HSE06+D3(BJ) single point of a cluster on its slab, with the search for lower states, in the DFT code, 2 runs (141 to 142 atoms): 51 to 55 s each on one H200.", "r²SCAN+rVV10 single points of a cluster lifted off its slab, with the search for lower states, in the DFT code (2 atoms): 80 s on 8 vCPUs (AMD EPYC).", "r²SCAN+rVV10 relaxation of a clean slab (140 atoms): 141 s on 16 vCPUs (AMD EPYC).", "test of whether clusters break a slab's bonds, on the learned potential PET-MAD-S v1.6.0 (144 atoms): 419 s on 4 vCPUs (AMD EPYC).", "test of whether clusters break a slab's bonds, on the learned potential PET-OMat-S v1.0.0 (144 atoms): 374 s on 4 vCPUs (AMD EPYC).", "drawing of a cluster's random starts, 14 runs (141 to 146 atoms): 1 to 4 s each on 4 vCPUs (AMD EPYC).", "PBEsol relaxation of a clean slab, 2 runs (140 atoms): 16 to 102 s each on 16 vCPUs (AMD EPYC).", "rev-vdW-DF2 relaxation of a clean slab, 2 runs (140 atoms): 31 to 101 s each on 16 vCPUs (AMD EPYC).", "r²SCAN+rVV10 single point of a clean slab, with the search for lower states, in the DFT code (140 atoms): 116 s on 16 vCPUs (AMD EPYC).", "r²SCAN+rVV10 states of a free atom in the DFT code (1 atoms): 34 s on 8 vCPUs (AMD EPYC).", "r²SCAN+rVV10 relaxation of a bulk metal in the DFT code (1 atoms): 11 s on 8 vCPUs (AMD EPYC).", "r²SCAN+rVV10 single point of a clean slab, for its band edges, in the DFT code (140 atoms): 9 s on one H200.", "PBEsol single point of a clean slab, with the search for lower states, in the DFT code (140 atoms): 68 s on 16 vCPUs (AMD EPYC).", "PBEsol states of a free atom in the DFT code (1 atoms): 13 s on 8 vCPUs (AMD EPYC).", "PBEsol relaxation of a bulk metal in the DFT code (1 atoms): 8 s on 8 vCPUs (AMD EPYC).", "rev-vdW-DF2 single point of a clean slab, with the search for lower states, in the DFT code (140 atoms): 81 s on 16 vCPUs (AMD EPYC).", "rev-vdW-DF2 states of a free atom in the DFT code (1 atoms): 24 s on 8 vCPUs (AMD EPYC).", "rev-vdW-DF2 relaxation of a bulk metal in the DFT code (1 atoms): 8 s on 8 vCPUs (AMD EPYC).", "HSE06+D3(BJ) single point of a clean slab, with the search for lower states, in the DFT code (140 atoms): 42 s on one H200.", "HSE06+D3(BJ) states of a free atom in the DFT code (1 atoms): 25 s on 8 vCPUs (AMD EPYC).", "HSE06+D3(BJ) single point of a clean slab, for its band edges, in the DFT code (140 atoms): 13 s on one H200."]}